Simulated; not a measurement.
{"reaction": "IrCl(CO)3 + HCOOH → Ir(HCOO)(CO)3 + HCl", "what": "Protolysis in the gas: the HCOO of HCOOH takes the place of Cl on Ir, and that leaves with its H.", "abbreviations": {"HCOO": "formate"}, "about": "One reaction of two uncharged molecules in the gas. The first is a precursor for atomic layer or chemical vapour deposition, a fragment of one or the product of its earlier exchanges, and the other a co-reactant, etchant, by-product or radical that it may meet. Such reactions run where doses overlap, and are only analogues of those on a surface. The reaction was listed by rule, so the same pair may react faster in another way, and its molecules may never have been made. Each is taken as a monomer, though some, such as BH3 and many of Al's, dimerise. Formulas show which atoms are joined, and no multiple bonds.", "method": {"program": "PySCF 2.15.1, in Gaussian basis sets with density fitting. Elements beyond Kr have scalar-relativistic core potentials, and lighter ones no relativity.", "search": "The learned potential OrbMol-v2 searched each molecule's shapes, conformers and spins. It sought the path from random guesses with the bonds half made, and by drawing the free molecules together, and followed each saddle down on both sides. Isomers of one complex are taken to interconvert freely.", "structures": "The lowest few forms of each molecule and the lowest path's saddles were relaxed in ωB97X-D3(BJ), in def2-TZVP with def2-SVP on C and H. So were that path's intermediates, and the reactants' complex and the deepest one where the potential binds them by over 34 kJ/mol, in one whole spin. That functional also gave the harmonic vibrations (by finite differences), the dipoles, the Mayer bond orders and the Hirshfeld charges, whose free atoms are spherical, spin-restricted Hartree–Fock ones.", "energies": "Single points on those structures in def2-TZVPD, with no counterpoise correction. ωB97M-V is the main method, and each molecule has the spin that is lowest in it. Open shells are unrestricted, and so is a singlet saddle, pair's complex or molecule with a partly filled d shell, where ωB97X-D3(BJ) finds that lower. Those states were tested for stability only in that functional, from which the others start. The d⁰ molecules of Cr, Ru and Os were tested too, unless a doubt says otherwise, but are taken as open shells only where all four functionals prefer that by 8 kJ/mol or more, since exact exchange favours it. Other singlet molecules are restricted and untested. r²SCAN has no exact exchange, and usually puts barriers too low. Spin–orbit coupling is left out, but for the levels of free O, OH and halogen atoms, which are from separate first-order PBE0 runs in our DFT code.", "CCSD(T)": "On restricted Hartree–Fock orbitals with a frozen core, in def2-TZVPP, plus MP2's change on going to def2-QZVPP. It isn't extrapolated to a complete basis. Transition metals' outer s and p shells, and the d shells of Ga to Br and In to I, are correlated in these valence bases with no counterpoise correction, which overbinds their saddles and complexes (by up to 26 kJ/mol, or 39%, in a few tests in MP2).", "thermal_terms": "Ideal gases at 1 bar, of rigid rotors with unscaled harmonic vibrations, each in one conformer. The entropy of modes under about 100 cm⁻¹ is damped by Grimme's formula. All the methods share these terms.", "rates": "Transition-state theory from the free reactants over each saddle, with Eckart's tunnelling. That is in series with their meeting, as hard spheres 5 Å across, and with the products' parting, by detailed balance with such a meeting (or for a single product, with its falling apart at kT/h). They're forward rates, in the limit of high pressure, with any complex in a steady state. An error of 10 kJ/mol changes one eightfold at 300 °C. The shared entropies' error can be tenfold too, and isn't in the spread."}, "known_errors": ["Against measurements on small molecules, ωB97M-V missed three of our five marks. Its reaction enthalpies are off by 7 kJ/mol on average (8%) in 27 cases with no transition metal, which passed, and by 20 (24%) in 14 with one, which missed. Its 16 rates of abstraction are off threefold on average, which passed. Its 12 other rates are off twentyfold, and their changes between like cases by 106%, which missed. The worst are its only two of transition metals: Ti(NMe2)4 with NH3 is ten million times too slow, for no known reason, and Fe(CO)4 with H2, which changes spin, 20,000 times too fast. Its 20 activation energies are off by 7 kJ/mol (42%), which missed. In that order CCSD(T), which lacks that Ti case, is off by 6%, 16%, elevenfold, eightfold and 21%. Four more cases have no calculated rate. Nearly all the rates are of silanes and germanes, and none is of Mo, W, Ru, Rh or Ir, nor of an exchange between centres, a silylation, an addition to an oxo or a transfer of O.", "In 47 random cases with a rate, most of them small, a separate search from other random starts gave one over ten times higher in 1 (2%), by 300,000 times, and over ten times lower in 2.", "DFT refines only the potential's lowest saddle for a stage, unless that fails. "], "molecules": {"IrCl(CO)3": {"spin": "singlet", "reacting_bonds": ["Ir–Cl 2.33 Å, order 0.75"], "charges_e": ["Ir -0.00"], "dipole_D": 2.78, "symmetry_number": 2}, "HCOOH": {"spin": "singlet", "reacting_bonds": ["H–O 0.97 Å, order 0.95"], "dipole_D": 1.52, "symmetry_number": 1}, "Ir(HCOO)(CO)3": {"spin": "singlet", "reacting_bonds": ["Ir–O 2.04 Å, order 0.52; summed over that group's 2 donor atoms, 0.55"], "charges_e": ["Ir +0.06"], "dipole_D": 2.27, "symmetry_number": 1}, "HCl": {"spin": "singlet", "reacting_bonds": ["H–Cl 1.28 Å, order 0.99"], "dipole_D": 1.26, "symmetry_number": 1}}, "reaction_enthalpy_at_298_K_kJ_mol": {"ωB97M-V": 42.6, "PW6B95-D3(BJ)": 43.5, "PBE0-D3(BJ)": 45.0, "r²SCAN-D4": 35.4, "CCSD(T)": 40.7, "range": "9.6 kJ/mol, 23% of their mean size", "signs": "agree"}, "of_which_zero_point_kJ_mol": -10.9, "reaction_entropy_at_298_K_J_mol_K": -26.1, "ωB97M-V_reaction_free_energy_at_1_bar_kJ_mol": {"100 °C": 52.4, "200 °C": 54.9, "300 °C": 57.3, "400 °C": 59.6}, "paths": [{"whole_spin": "singlet", "tries": 256, "path": "The lowest that one search found. A lower one may exist.", "another_search": "Those tries were in two searches, and the other's path is 2.8 powers of ten slower at 300 °C in ωB97M-V.", "stages": [{"no_barrier": "On the potential the free products can fall together into the reactants' complex with no barrier. ωB97X-D3(BJ) single points at 20 places on that approach, from +1 to -96 kJ/mol over those molecules in their lowest spins, show none over 4 kJ/mol, though one between two of them wouldn't show, and that functional and basis tend to bind more than ωB97M-V does."}], "lowest_complexes_found": [{"what": "the reactants' complex", "enthalpy_over_the_free_reactants_at_298_K_kJ_mol": {"ωB97M-V": -33.5, "PW6B95-D3(BJ)": -29.6, "PBE0-D3(BJ)": -32.3, "r²SCAN-D4": -32.3, "range": "3.9 kJ/mol, 12% of their mean size", "signs": "agree"}, "entropy_at_298_K_J_mol_K": -142.6, "parting": ["Ir–Cl 2.35 Å, order 0.66", "H–O 0.99 Å, order 0.90"], "forming": ["Ir–O 3.38 Å, order 0.03", "H–Cl 2.21 Å, order 0.11"], "charge_on_the_first_reactants_atoms_e": 0.06}]}], "rates": {"caution": "Some of these results are doubtful; see the notes after them.", "no_saddle": "The methods enter only by the reaction's free energy, so their agreement says nothing of the rate's error.", "°C": [100, 200, 300, 400], "log10_rate_constant_cm3_per_molecule_and_s": {"ωB97M-V": [-16.7, -15.4, -14.5, -13.9], "PW6B95-D3(BJ)": [-16.9, -15.5, -14.6, -14.0], "PBE0-D3(BJ)": [-17.1, -15.7, -14.8, -14.1], "r²SCAN-D4": [-15.7, -14.6, -13.9, -13.4], "CCSD(T)": [-16.5, -15.2, -14.4, -13.8], "range": [1.4, 1.1, 0.9, 0.7]}, "ωB97M-V_log10_chance_per_collision": [-7.3, -6.0, -5.2, -4.6], "ωB97M-V_limited_at_300_°C_by": "the products' parting, so this is only a ceiling, and the need to line up can make the real rate far lower", "notes_on_the_results": {"caution": ["The other search's path has a saddle, whose enthalpy in ωB97M-V is +23 kJ/mol over the free reactants, and gives a log10 rate constant of -17.4 at 300 °C. The path here may go through as narrow a pass, whose entropy its ceiling leaves out, so the real rate may be as low as that."]}}, "doubts": ["Some of these results are doubtful; see the notes after them."], "notes_on_the_results": {"doubts": ["The other search's path has a saddle, whose enthalpy in ωB97M-V is +23 kJ/mol over the free reactants, and gives a log10 rate constant of -17.4 at 300 °C. The path here may go through as narrow a pass, whose entropy its ceiling leaves out, so the real rate may be as low as that."]}, "run_times": ["search over shapes, conformers and spins, with the learned potential OrbMol-v2, 4 runs (2 to 11 atoms): 10 to 68 s each on 4 vCPUs (AMD EPYC).", "ωB97X-D3(BJ) relaxations and vibrations, and single points in four functionals, in PySCF (8 atoms): 3,676 s on 16 vCPUs (Intel Xeon).", "ωB97X-D3(BJ) relaxations and vibrations, and single points in four functionals, in PySCF, 2 runs (2 to 5 atoms): 8 to 63 s each on 4 vCPUs (AMD EPYC).", "ωB97X-D3(BJ) relaxations and vibrations, and single points in four functionals, in PySCF (11 atoms): 1,409 s on 8 vCPUs (AMD EPYC).", "search for a reaction's path, with the learned potential OrbMol-v2, 3 runs (13 atoms): 378 to 568 s each on 16 vCPUs (AMD EPYC).", "ωB97X-D3(BJ) saddle search and vibrations, and single points in four functionals, in PySCF (13 atoms): 2,515 s on 16 vCPUs (AMD EPYC).", "ωB97X-D3(BJ) relaxation of a complex, its vibrations, and single points in four functionals, in PySCF, 2 runs (13 atoms): 975 to 1,072 s each on 16 vCPUs (AMD EPYC).", "CCSD(T) in a triple-zeta basis, and MP2 in that and a quadruple-zeta one, in PySCF, 2 runs (11 to 13 atoms): 5,136 to 5,438 s each on 32 vCPUs (AMD EPYC).", "ωB97X-D3(BJ) single points along a path, in PySCF (13 atoms): 662 s on 16 vCPUs (AMD EPYC).", "CCSD(T) in a triple-zeta basis, and MP2 in that and a quadruple-zeta one, in PySCF (8 atoms): 1,254 s on 16 vCPUs (AMD EPYC).", "CCSD(T) in a triple-zeta basis, and MP2 in that and a quadruple-zeta one, in PySCF, 2 runs (2 to 5 atoms): 4 to 26 s each on 4 vCPUs (AMD EPYC)."]}